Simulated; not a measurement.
{"series": "Clusters of 6 atoms on Pt(111)", "what_changes": "the metal", "about": "These values are gathered from the members' own records, and the series may have further members that aren't given here. A pair of members is compared in the methods that have both. The methods disagree on it if two put it in opposite orders, each by more than any stated margin, and it's otherwise too close to tell if one is within that margin. Signs are counted likewise. A percentage is null where the mean size is within the margin. Agreement between methods doesn't show that they're right.", "quantities": [{"quantity": "heaped less flat, for the whole cluster (positive if flat is lower), in eV", "methods_and_checks": ["Slab DFT in our DFT code, on the lowest flat and heaped clusters that a search with learned potentials and DFT found. Each semilocal method relaxed those, and any hybrid's or VASP's values are single points. A positive binding is a gain. One that breaks or much stretches a bond of the slab counts as reacted, and is used only where no other was found, or where most clusters react. A cluster is heaped if an atom sits on top of others, or stands over 1.2 Å above one and clearly further from the slab, so an upright one counts. Any other is called flat, and can be tilted, puckered or even three-dimensional. Either may be a saddle. This method missed our own marks against measurements. In r²SCAN+rVV10, dimers' binding on metals had a median error of 47% (0.09 eV; always guessing the measured median gives 34%), too strong in 6 of 14, with the right sign in 10 of 11 changes over 0.1 eV. Lone atoms' binding, nearly all on metals, had a median error of 26% (0.53 eV; always guessing the measured median gives 15%), too strong in 21 of 26, with the right sign in 48 of 62 changes over 0.1 eV. Whether the flat cluster of six is the lower gave the observed wetting in 50 of 59 pairs, and wrongly said 'wets' in 9 and 'does not wet' in 0, while guessing that metals alone are wetted gets 50. No nitride, silica or passivated face was among these. The search can miss a form's lowest cluster, and the slab, its mesh or a sheet's cell can be too small. A search of twice the effort from another seed, on 25 random pairs whose surface mostly stays intact, ended over 0.1 eV lower for 8 of 129 structures and as much higher for 1 (by at most 1.2 eV, or 11% of that one's binding against free atoms). It found 6 forms that the first hadn't, and missed 3. With a denser mesh (and a metal one layer thicker) or a wider sheet, the binding per atom of 12 clusters of four against free atoms moved by at most 0.09 eV (2%). Heaped less flat moved by at most 0.11 eV (10% of its mean size), but for one case whose new search missed the lowest heap, by 2.0 eV."], "members": [{"member": "Ag", "note": "Its own record lists doubts.", "r²SCAN+rVV10": 0.67, "RPBE": 0.48, "PBEsol": 0.66}, {"member": "Al", "note": "A reacted structure lies 1.6 eV lower in r²SCAN+rVV10. Its own record lists doubts.", "r²SCAN+rVV10": 1.84, "RPBE": 1.39, "PBEsol": 1.73}, {"member": "Au", "note": "Its own record lists doubts.", "r²SCAN+rVV10": 0.41, "RPBE": 0.29, "PBEsol": 0.41}, {"member": "Co", "note": "Its own record lists doubts.", "r²SCAN+rVV10": 0.76, "RPBE": 0.51}, {"member": "Cu", "note": "Its own record lists doubts.", "r²SCAN+rVV10": 0.88, "RPBE": 0.6, "PBEsol": 0.82}, {"member": "Fe", "note": "Its own record lists doubts.", "r²SCAN+rVV10": 0.91, "RPBE": 0.64}, {"member": "In", "note": "Its own record lists doubts.", "r²SCAN+rVV10": 1.4, "RPBE": 1.08, "PBEsol": 1.2}, {"member": "Ir", "note": "Its own record lists doubts.", "r²SCAN+rVV10": 0.59, "RPBE": 0.61, "PBEsol": 0.73}, {"member": "Mg", "note": "Its own record lists doubts.", "r²SCAN+rVV10": 1.69, "RPBE": 1.18, "PBEsol": 1.52}, {"member": "Mn", "note": "Its own record lists doubts.", "r²SCAN+rVV10": 1.8, "RPBE": 1.49, "PBEsol": 1.7}, {"member": "Mo", "note": "A reacted structure lies 2.1 eV lower in r²SCAN+rVV10. Its own record lists doubts.", "r²SCAN+rVV10": 0.53, "RPBE": 0.33, "PBEsol": 0.53}, {"member": "Nb", "note": "Its own record lists doubts.", "r²SCAN+rVV10": 0.62, "RPBE": 0.44, "PBEsol": 0.54}, {"member": "Ni", "note": "Its own record lists doubts.", "r²SCAN+rVV10": 1.12, "RPBE": 0.68}, {"member": "Pd", "note": "Its own record lists doubts.", "r²SCAN+rVV10": 0.84, "RPBE": 0.69, "PBEsol": 0.84}, {"member": "Pt", "note": "Its own record lists doubts.", "r²SCAN+rVV10": 0.7, "RPBE": 0.59, "PBEsol": 0.69}, {"member": "Re", "note": "Its own record lists doubts.", "r²SCAN+rVV10": 0.22, "RPBE": 0.23, "PBEsol": 0.42}, {"member": "Rh", "note": "Its own record lists doubts.", "r²SCAN+rVV10": 0.75, "RPBE": 0.75, "PBEsol": 0.96}, {"member": "Ru", "note": "Its own record lists doubts.", "r²SCAN+rVV10": 0.51, "RPBE": 0.48, "PBEsol": 0.66}, {"member": "Sb", "note": "Its own record lists doubts.", "r²SCAN+rVV10": 4.8, "RPBE": 3.67, "PBEsol": 4.53}, {"member": "Sn", "note": "Its own record lists doubts.", "r²SCAN+rVV10": 1.8, "RPBE": 1.51, "PBEsol": 1.72}, {"member": "Ta", "note": "A reacted structure lies 3.1 eV lower in r²SCAN+rVV10. Its own record lists doubts.", "r²SCAN+rVV10": 0.4, "RPBE": 0.29, "PBEsol": 0.37}, {"member": "Ti", "note": "A reacted structure lies 7.2 eV lower in r²SCAN+rVV10. Its own record lists doubts.", "r²SCAN+rVV10": 2.39}, {"member": "W", "note": "A reacted structure lies 3.4 eV lower in r²SCAN+rVV10. Its own record lists doubts.", "r²SCAN+rVV10": 0.21, "RPBE": -0.03, "PBEsol": 0.21}], "agreement": {"margin": 0.05, "RPBE against r²SCAN+rVV10": {"on_each_member's_sign": {"agree": 21, "disagree": 0, "too_close_to_tell": 1}, "on_each_pair's_order": {"agree": 197, "disagree": 7, "too_close_to_tell": 27}, "mean_difference": -0.252, "mean_absolute_difference_as_percent_of_the_mean_size": 23.9, "mean_absolute_difference_in_changes_between_members_as_percent_of_their_mean_size": 27.3}, "PBEsol against r²SCAN+rVV10": {"on_each_member's_sign": {"agree": 19, "disagree": 0}, "on_each_pair's_order": {"agree": 150, "disagree": 4, "too_close_to_tell": 17}, "mean_difference": -0.0221, "mean_absolute_difference_as_percent_of_the_mean_size": 8.8, "mean_absolute_difference_in_changes_between_members_as_percent_of_their_mean_size": 15.0}}}, {"quantity": "binding per atom, against lone adatoms, in eV", "methods_and_checks": ["Slab DFT in our DFT code, on the lowest flat and heaped clusters that a search with learned potentials and DFT found. Each semilocal method relaxed those, and any hybrid's or VASP's values are single points. A positive binding is a gain. One that breaks or much stretches a bond of the slab counts as reacted, and is used only where no other was found, or where most clusters react. A cluster is heaped if an atom sits on top of others, or stands over 1.2 Å above one and clearly further from the slab, so an upright one counts. Any other is called flat, and can be tilted, puckered or even three-dimensional. Either may be a saddle. This method missed our own marks against measurements. In r²SCAN+rVV10, dimers' binding on metals had a median error of 47% (0.09 eV; always guessing the measured median gives 34%), too strong in 6 of 14, with the right sign in 10 of 11 changes over 0.1 eV. Lone atoms' binding, nearly all on metals, had a median error of 26% (0.53 eV; always guessing the measured median gives 15%), too strong in 21 of 26, with the right sign in 48 of 62 changes over 0.1 eV. Whether the flat cluster of six is the lower gave the observed wetting in 50 of 59 pairs, and wrongly said 'wets' in 9 and 'does not wet' in 0, while guessing that metals alone are wetted gets 50. No nitride, silica or passivated face was among these. The search can miss a form's lowest cluster, and the slab, its mesh or a sheet's cell can be too small. A search of twice the effort from another seed, on 25 random pairs whose surface mostly stays intact, ended over 0.1 eV lower for 8 of 129 structures and as much higher for 1 (by at most 1.2 eV, or 11% of that one's binding against free atoms). It found 6 forms that the first hadn't, and missed 3. With a denser mesh (and a metal one layer thicker) or a wider sheet, the binding per atom of 12 clusters of four against free atoms moved by at most 0.09 eV (2%). Heaped less flat moved by at most 0.11 eV (10% of its mean size), but for one case whose new search missed the lowest heap, by 2.0 eV."], "members": [{"member": "Ag", "note": "Its own record lists doubts.", "r²SCAN+rVV10": 0.16, "RPBE": 0.04, "PBEsol": 0.2}, {"member": "Al", "note": "A reacted structure lies 1.6 eV lower in r²SCAN+rVV10. Its own record lists doubts.", "r²SCAN+rVV10": -0.17, "RPBE": -0.14, "PBEsol": -0.14}, {"member": "Au", "note": "Its own record lists doubts.", "r²SCAN+rVV10": 0.3, "RPBE": 0.14, "PBEsol": 0.34}, {"member": "Bi", "note": "Its own record lists doubts.", "r²SCAN+rVV10": -0.59, "RPBE": -0.58, "PBEsol": -0.53}, {"member": "Co", "note": "Its own record lists doubts.", "r²SCAN+rVV10": 0.27, "RPBE": 0.36}, {"member": "Cu", "note": "Its own record lists doubts.", "r²SCAN+rVV10": 0.25, "RPBE": 0.17, "PBEsol": 0.29}, {"member": "Fe", "note": "Its own record lists doubts.", "r²SCAN+rVV10": -0.02, "RPBE": 0.0}, {"member": "In", "note": "Its own record lists doubts.", "r²SCAN+rVV10": -0.13, "RPBE": -0.19, "PBEsol": -0.13}, {"member": "Ir", "note": "Its own record lists doubts.", "r²SCAN+rVV10": 1.14, "RPBE": 1.01, "PBEsol": 1.35}, {"member": "Mg", "note": "Its own record lists doubts.", "r²SCAN+rVV10": -0.31, "RPBE": -0.27, "PBEsol": -0.29}, {"member": "Mn", "note": "Its own record lists doubts.", "r²SCAN+rVV10": -0.11, "RPBE": -0.09, "PBEsol": 0.0}, {"member": "Mo", "note": "A reacted structure lies 2.1 eV lower in r²SCAN+rVV10. Its own record lists doubts.", "r²SCAN+rVV10": 0.51, "RPBE": 0.42, "PBEsol": 0.65}, {"member": "Nb", "note": "Its own record lists doubts.", "r²SCAN+rVV10": -0.48, "RPBE": -0.49, "PBEsol": -0.32}, {"member": "Ni", "note": "Its own record lists doubts.", "r²SCAN+rVV10": 0.27, "RPBE": 0.28}, {"member": "Pd", "note": "Its own record lists doubts.", "r²SCAN+rVV10": 0.27, "RPBE": 0.16, "PBEsol": 0.34}, {"member": "Pt", "note": "Its own record lists doubts.", "r²SCAN+rVV10": 0.56, "RPBE": 0.43, "PBEsol": 0.68}, {"member": "Re", "note": "Its own record lists doubts.", "r²SCAN+rVV10": 1.24, "RPBE": 1.12, "PBEsol": 1.43}, {"member": "Rh", "note": "Its own record lists doubts.", "r²SCAN+rVV10": 0.74, "RPBE": 0.59, "PBEsol": 0.85}, {"member": "Ru", "note": "Its own record lists doubts.", "r²SCAN+rVV10": 0.57, "RPBE": 0.69, "PBEsol": 1.05}, {"member": "Sb", "note": "Its own record lists doubts.", "r²SCAN+rVV10": -0.55, "RPBE": -0.54, "PBEsol": -0.49}, {"member": "Sn", "note": "Its own record lists doubts.", "r²SCAN+rVV10": -0.43, "RPBE": -0.44, "PBEsol": -0.38}, {"member": "Ta", "note": "A reacted structure lies 3.1 eV lower in r²SCAN+rVV10. Its own record lists doubts.", "r²SCAN+rVV10": -0.48, "RPBE": -0.49, "PBEsol": -0.35}, {"member": "Ti", "note": "A reacted structure lies 7.2 eV lower in r²SCAN+rVV10. Its own record lists doubts.", "r²SCAN+rVV10": -0.81}, {"member": "W", "note": "A reacted structure lies 3.4 eV lower in r²SCAN+rVV10. Its own record lists doubts.", "r²SCAN+rVV10": 0.47, "RPBE": 0.35, "PBEsol": 0.58}], "agreement": {"margin": 0.04, "RPBE against r²SCAN+rVV10": {"on_each_member's_sign": {"agree": 21, "disagree": 0, "too_close_to_tell": 2}, "on_each_pair's_order": {"agree": 233, "disagree": 1, "too_close_to_tell": 19}, "mean_difference": -0.0413, "mean_absolute_difference_as_percent_of_the_mean_size": 16.5, "mean_absolute_difference_in_changes_between_members_as_percent_of_their_mean_size": 15.6}, "PBEsol against r²SCAN+rVV10": {"on_each_member's_sign": {"agree": 19, "disagree": 0, "too_close_to_tell": 1}, "on_each_pair's_order": {"agree": 177, "disagree": 2, "too_close_to_tell": 11}, "mean_difference": 0.109, "mean_absolute_difference_as_percent_of_the_mean_size": 22.9, "mean_absolute_difference_in_changes_between_members_as_percent_of_their_mean_size": 15.8}}}, {"quantity": "energy per atom over the bulk metal, in eV", "methods_and_checks": ["Slab DFT in our DFT code, on the lowest flat and heaped clusters that a search with learned potentials and DFT found. Each semilocal method relaxed those, and any hybrid's or VASP's values are single points. A positive binding is a gain. One that breaks or much stretches a bond of the slab counts as reacted, and is used only where no other was found, or where most clusters react. A cluster is heaped if an atom sits on top of others, or stands over 1.2 Å above one and clearly further from the slab, so an upright one counts. Any other is called flat, and can be tilted, puckered or even three-dimensional. Either may be a saddle. This method missed our own marks against measurements. In r²SCAN+rVV10, dimers' binding on metals had a median error of 47% (0.09 eV; always guessing the measured median gives 34%), too strong in 6 of 14, with the right sign in 10 of 11 changes over 0.1 eV. Lone atoms' binding, nearly all on metals, had a median error of 26% (0.53 eV; always guessing the measured median gives 15%), too strong in 21 of 26, with the right sign in 48 of 62 changes over 0.1 eV. Whether the flat cluster of six is the lower gave the observed wetting in 50 of 59 pairs, and wrongly said 'wets' in 9 and 'does not wet' in 0, while guessing that metals alone are wetted gets 50. No nitride, silica or passivated face was among these. The search can miss a form's lowest cluster, and the slab, its mesh or a sheet's cell can be too small. A search of twice the effort from another seed, on 25 random pairs whose surface mostly stays intact, ended over 0.1 eV lower for 8 of 129 structures and as much higher for 1 (by at most 1.2 eV, or 11% of that one's binding against free atoms). It found 6 forms that the first hadn't, and missed 3. With a denser mesh (and a metal one layer thicker) or a wider sheet, the binding per atom of 12 clusters of four against free atoms moved by at most 0.09 eV (2%). Heaped less flat moved by at most 0.11 eV (10% of its mean size), but for one case whose new search missed the lowest heap, by 2.0 eV."], "members": [{"member": "Ag", "note": "Its own record lists doubts.", "r²SCAN+rVV10": -0.05, "RPBE": -0.13, "PBEsol": 0.0}, {"member": "Al", "note": "A reacted structure lies 1.6 eV lower in r²SCAN+rVV10. Its own record lists doubts.", "r²SCAN+rVV10": -1.37, "RPBE": -1.12, "PBEsol": -1.23}, {"member": "Au", "note": "Its own record lists doubts.", "r²SCAN+rVV10": 0.16, "RPBE": 0.0, "PBEsol": 0.17}, {"member": "Co", "note": "Its own record lists doubts.", "r²SCAN+rVV10": 0.47, "RPBE": 0.57}, {"member": "Cu", "note": "Its own record lists doubts.", "r²SCAN+rVV10": 0.15, "RPBE": 0.08, "PBEsol": 0.19}, {"member": "Fe", "note": "Its own record lists doubts.", "r²SCAN+rVV10": 0.22, "RPBE": 0.37}, {"member": "Ir", "note": "Its own record lists doubts.", "r²SCAN+rVV10": 1.4, "RPBE": 1.21, "PBEsol": 1.45}, {"member": "Mg", "note": "Its own record lists doubts.", "r²SCAN+rVV10": -1.38, "RPBE": -1.06, "PBEsol": -1.26}, {"member": "Mo", "note": "A reacted structure lies 2.1 eV lower in r²SCAN+rVV10. Its own record lists doubts.", "r²SCAN+rVV10": 0.97, "RPBE": 0.93, "PBEsol": 1.03}, {"member": "Nb", "note": "Its own record lists doubts.", "r²SCAN+rVV10": 0.24, "RPBE": 0.35, "PBEsol": 0.39}, {"member": "Ni", "note": "Its own record lists doubts.", "r²SCAN+rVV10": 0.4, "RPBE": 0.46}, {"member": "Pd", "note": "Its own record lists doubts.", "r²SCAN+rVV10": 0.4, "RPBE": 0.25, "PBEsol": 0.44}, {"member": "Pt", "note": "Its own record lists doubts.", "r²SCAN+rVV10": 0.7, "RPBE": 0.53, "PBEsol": 0.74}, {"member": "Re", "note": "Its own record lists doubts.", "r²SCAN+rVV10": 1.51, "RPBE": 1.41, "PBEsol": 1.57}, {"member": "Rh", "note": "Its own record lists doubts.", "r²SCAN+rVV10": 0.88, "RPBE": 0.79, "PBEsol": 1.02}, {"member": "Ru", "note": "Its own record lists doubts.", "r²SCAN+rVV10": 1.28, "RPBE": 1.22, "PBEsol": 1.45}, {"member": "Ta", "note": "A reacted structure lies 3.1 eV lower in r²SCAN+rVV10. Its own record lists doubts.", "r²SCAN+rVV10": 0.47, "RPBE": 0.51, "PBEsol": 0.56}, {"member": "Ti", "note": "A reacted structure lies 7.2 eV lower in r²SCAN+rVV10. Its own record lists doubts.", "r²SCAN+rVV10": -0.97}, {"member": "W", "note": "A reacted structure lies 3.4 eV lower in r²SCAN+rVV10. Its own record lists doubts.", "r²SCAN+rVV10": 1.51, "RPBE": 1.41, "PBEsol": 1.5}], "agreement": {"margin": 0.04, "RPBE against r²SCAN+rVV10": {"on_each_member's_sign": {"agree": 17, "disagree": 0, "too_close_to_tell": 1}, "on_each_pair's_order": {"agree": 142, "disagree": 2, "too_close_to_tell": 9}, "mean_difference": -0.01, "mean_absolute_difference_as_percent_of_the_mean_size": 16.5, "mean_absolute_difference_in_changes_between_members_as_percent_of_their_mean_size": 18.5}, "PBEsol against r²SCAN+rVV10": {"on_each_member's_sign": {"agree": 14, "disagree": 0, "too_close_to_tell": 1}, "on_each_pair's_order": {"agree": 100, "disagree": 0, "too_close_to_tell": 5}, "mean_difference": 0.0767, "mean_absolute_difference_as_percent_of_the_mean_size": 9.4, "mean_absolute_difference_in_changes_between_members_as_percent_of_their_mean_size": 6.2}}}]}